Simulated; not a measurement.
{"formula": "Ba4CuIr2O9", "space_group": "P1", "property": "magnetic ground state among collinear orders", "method": {"name": "r²SCAN", "program": "dft", "known_error": "On insulators without a U in our tests, it told rightly whether a magnet has a net moment or is an antiferromagnet in 124 of 135, missed measured ordered moments by 0.4 μB on average, and gave an order to 9 of 22 that really have none. Its competing phases and elements may have used any of our builds. Put on one zero, their energies agreed within 0.13 meV per atom in nine of ten, but about one magnetic run in fifty ended in another state."}, "notes": ["The moments are spins alone, and a site's is that within a sphere whose radius is about 0.4 of its atom's shortest bond.", "A label such as Cu1 counts that element's sites, in the structure's order.", "The values with spin–orbit coupling rest on a further run, with no atom moved and the spins started along c. All the others leave it out."], "caution": "Some of these results are doubtful; see the notes after them.", "values": {"magnetic_order": "antiferromagnetic", "kind_of_order_is_decided_in_this_method": false, "net_moment_μB_per_formula_unit": 0.0, "site_moments_μB": {"Cu1": [0.59, -0.59], "Cu2": [0.58, -0.58], "Cu3": [0.59, -0.59], "Ir2": [0.03, -0.03], "Ir5": [0.03, -0.03], "O3": [0.1, -0.1], "O4": [0.1, -0.1], "O9": [0.09, -0.09], "O10": [0.1, -0.1], "O11": [0.09, -0.09], "O12": [0.09, -0.09], "O15": [0.09, -0.09], "O16": [0.09, -0.09], "O17": [0.1, -0.1], "O18": [0.1, -0.1], "O23": [0.1, -0.1], "O24": [0.11, -0.11]}, "with_spin_orbit": {"sizes_of_spin_moments_μB": {"Cu": 0.59}}, "without_it_on_the_same_k_points": {"sizes_of_spin_moments_μB": {"Cu": 0.59}}, "list_of_orders": [{"order": "the ground state's order (spins opposed in all of the Cu1–Cu2 pairs at 5.71 Å, all of the Cu2–Cu3 pairs at 5.72 Å, all at 6.27 Å and all of the Cu1–Cu3 pairs at 7.23 Å)", "energy_meV_per_magnetic_atom": -1.0}, {"order": "spins opposed in none of the Cu1–Cu2 pairs at 5.71 Å, none of the Cu2–Cu3 pairs at 5.72 Å, all at 6.27 Å and all of the Cu1–Cu3 pairs at 7.23 Å", "energy_meV_per_magnetic_atom": -1.0}, {"order": "spins opposed in none of the Cu1–Cu2 pairs at 5.71 Å, none of the Cu2–Cu3 pairs at 5.72 Å, none at 6.27 Å and all of the Cu1–Cu3 pairs at 7.23 Å", "energy_meV_per_magnetic_atom": -1.0}, {"order": "parallel spins", "energy_meV_per_magnetic_atom": 0}]}, "structure": {"cell": {"a": 8.131, "b": 10.198, "c": 10.225, "alpha": 60.29, "beta": 89.84, "gamma": 89.99}, "sites": [["Ba", "1a", 0, 0, 0], ["Ba", "1a", 0.0003, 0.6522, 0.6801], ["Ba", "1a", 0.2467, 0.2997, 0.0139], ["Ba", "1a", 0.2537, 0.008, 0.6594], ["Ba", "1a", 0.2529, 0.6567, 0.3658], ["Ba", "1a", 0.4946, 0.6799, 0.6831], ["Ba", "1a", 0.4992, 0.968, 0.0312], ["Ba", "1a", 0.5038, 0.3173, 0.3297], ["Ba", "1a", 0.7466, 0.6317, 0.3397], ["Ba", "1a", 0.7494, 0.3372, 1], ["Ba", "1a", 0.7492, 0.9937, 0.6968], ["Ba", "1a", 0.999, 0.3199, 0.3491], ["Cu", "1a", 0.2599, 0.6009, 0.0656], ["Cu", "1a", 0.5002, 0.3248, 0.7343], ["Cu", "1a", 0.7401, 0.9309, 0.4013], ["Ir", "1a", 0.086, 0.9921, 0.3377], ["Ir", "1a", 0.1537, 0.328, 0.6686], ["Ir", "1a", 0.3943, 0.9905, 0.3387], ["Ir", "1a", 0.6056, 0.6624, 0.0062], ["Ir", "1a", 0.8461, 0.3267, 0.6709], ["Ir", "1a", 0.9139, 0.666, 1.0022], ["O", "1a", 0.0013, 0.1704, 0.6681], ["O", "1a", 0.0398, 0.8321, 0.846], ["O", "1a", 0.0728, 0.6563, 0.1553], ["O", "1a", 0.0753, 0.5241, 0.9941], ["O", "1a", 0.2387, 0.8325, 0.5118], ["O", "1a", 0.242, 0.1555, 0.3292], ["O", "1a", 0.2406, 0.9781, 0.1844], ["O", "1a", 0.2839, 0.3316, 0.5045], ["O", "1a", 0.3133, 0.472, 0.6797], ["O", "1a", 0.3119, 0.1764, 0.819], ["O", "1a", 0.4463, 0.5153, 1.0009], ["O", "1a", 0.4488, 0.6459, 0.1664], ["O", "1a", 0.47, 0.8289, 0.8534], ["O", "1a", 0.5286, 0.1447, 0.1729], ["O", "1a", 0.5521, 0.8309, 0.3552], ["O", "1a", 0.5526, -0.0026, 0.4852], ["O", "1a", 0.6853, 0.4747, 0.6732], ["O", "1a", 0.6892, 0.1797, 0.828], ["O", "1a", 0.7154, 0.3179, 0.5135], ["O", "1a", 0.7579, 0.6719, 0.8401], ["O", "1a", 0.7589, 0.8175, 0.0185], ["O", "1a", 0.7608, 0.4912, 0.162], ["O", "1a", 0.9253, -0.0009, 0.4804], ["O", "1a", 0.9265, 0.838, 0.3489], ["O", "1a", 0.96, 0.1482, 0.1723], ["O", "1a", 0.9992, 0.3311, 0.8316], ["O", "1a", 0.9987, 0.4859, 0.5126]], "relaxed_in": "r²SCAN", "starting_structure": "a guess, made by putting other elements into another crystal's structure, and relaxing or resizing it with learned potentials"}, "ground_state": {"method": "r²SCAN", "program": "dft", "energy_above_hull_meV_per_atom": 0}, "notes_on_the_results": {"notes": ["By their coarse meshes of k-points, the list's energies can be several meV off.", "The magnetic order is undecided, since the lowest states are too close to rank with confidence. One of them has a net moment of 0.3 μB per formula unit, and the values are for another. Spins are opposed in all of the Cu1–Cu2 pairs at 5.71 Å and in all of the Cu2–Cu3 pairs at 5.72 Å. The spins form alternating (1 0 −2) layers, 3.9 Å apart.", "This is the lowest state found from 33 collinear starts. The list's distances and energies, per Cu, are from rougher runs with fewer k-points, on the structure relaxed from parallel spins. With the full k-points, and relaxed only where that promised a gain, this state lies 1.0 meV per Cu below parallel spins. Relaxing this order promised next to no gain, so its structure is the one to which the parallel start relaxed. The list leaves out further states, from −1.0 up.", "The ground state's band edges weren't searched for again with spin–orbit coupling, so its gap with that may be too wide.", "Without a U, the gap in r²SCAN of a compound with moments on an open d shell can be several times too narrow."]}}